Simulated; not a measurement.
{"formula": "Y2Pd4In3", "space_group": "Cmce", "property": "orbital make-up of the electronic states", "method": {"name": "r²SCAN, with Löwdin's projections of the states", "program": "our DFT code", "known_error": "In our tests on 61 crystals, our DFT code and VASP agreed within 0.05 eV on a centre and 1 point on a share nine times in ten, but another choice of orbitals often changes a share by 10 to 60% of itself, and typically moves a centre by 0.1 eV, or by 0.3 for an early metal's d and 0.7 for a metal's p."}, "notes": ["Our DFT code projects the states on free atoms' orbitals, made orthogonal by Löwdin's method, and our own script averages over energy, so counts and shares are approximate.", "A shell's centre is the mean energy of the middle 80% of its filled states, over all its element's atoms, and its marks are the means around their 10% and 90% points. Its count includes its share of the bonds, so a formally empty shell has one too.", "Energies are from the Fermi level, and states are counted down to −12 eV, or −17 for Y 4d, In 5s and In 5p. A shell may have gaps between its marks, so its centre is a mean and needn't be a level. Weight in a distant band can pull a mark far out, and the centre too.", "Densities of states are of both spins, and are converged to about 5%, except beside narrow peaks and in dips. Those at the Fermi level are averaged over about 0.1 eV, so beside a steep edge they take in its tail.", "The rest of the states lies in shells that aren't named, such as most elements' outer s, or in no orbital, as between the atoms. Most metals' empty p shells aren't projected on, so their neighbours' counts and shares take in part of that weight.", "The d shell of Y is wide enough to take in part of the neighbours' states, so its weight in the filled states and at the Fermi level can be too high.", "These states are calculated without spin–orbit coupling, which would split In 5p."], "values": {"filled_shells": {"Y 4d": {"electrons_per_atom": 1.8, "centre_eV": -2.46, "lower_mark_eV": -5.7, "upper_mark_eV": -0.3}, "Pd 4d": {"electrons_per_atom": 9.3, "centre_eV": -3.31, "lower_mark_eV": -4.5, "upper_mark_eV": -2.1}, "In 5s": {"electrons_per_atom": 1.1, "centre_eV": -6.21, "lower_mark_eV": -8.2, "upper_mark_eV": -1.7}, "In 5p": {"electrons_per_atom": 2.2, "centre_eV": -2.92, "lower_mark_eV": -6.0, "upper_mark_eV": -0.4}}, "states_at_the_fermi_level_per_eV_per_atom": 0.51, "mean_states_per_eV_per_atom_in_ranges_from_the_fermi_level": {"−1.5 to 0 eV": 0.45, "−0.3 to 0 eV": 0.54, "0 to 0.3 eV": 0.5, "0 to 1.5 eV": 0.55}, "shares_at_the_fermi_level_percent": {"Y 4d": 33, "In 5p": 32, "Pd 4d": 20, "In 5s": 4, "the rest": 12}, "states_at_the_fermi_level_per_eV_per_atom_of_its_element": {"Y 4d": 0.75, "Pd 4d": 0.22, "In 5s": 0.055, "In 5p": 0.48}}, "structure": {"cell": {"a": 5.889, "b": 16.681, "c": 7.454}, "sites": [["Y", "8f", 0, 0.1025, 0.4147], ["Pd", "8e", 0.25, 0.4284, 0.25], ["Pd", "8f", 0, 0.1654, 0.0242], ["In", "4a", 0, 0, 0], ["In", "8e", 0.25, 0.2631, 0.25]], "relaxed_in": "r²SCAN", "starting_structure": "a guess, made by putting other elements into a known structure and scaling its cell"}, "ground_state": {"method": "r²SCAN", "program": "our DFT code", "energy_above_hull_meV_per_atom": 59, "magnetic_order": "none"}, "notes_on_the_results": {"notes": ["Within 1.5 eV of the Fermi level the density of states, per eV and atom and averaged over about 0.1 eV, is highest (0.68) at +1.30 eV. Within 1.5 eV of the Fermi level it is lowest (0.35) at −1.05 eV."]}, "run_times": {"this_property": ["Our DFT code, r²SCAN single point with density of states (18 atoms, 245 k-points, 1,296-point k-mesh for the density of states): 1.9 min on 16 vCPUs (Intel Xeon)."]}}